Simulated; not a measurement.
{"formula": "Bi2MgO4", "space_group": "P4_2/mbc", "property": "infrared spectrum", "method": {"name": "r²SCAN, from the harmonic vibrations at Γ and the Born charges", "program": "dft", "known_error": "In our tests of r²SCAN on 200 measured infrared and Raman lines of 41 crystals, half of the frequencies were within 1.6% and nine in ten within 7%, soft ones worst, but no intensity was compared with a measurement."}, "notes": ["By symmetry, the optical modes are 5A1g + 7B1g + 5B2g + 9Eg, seen in Raman spectra alone; 4A2u + 12Eu, seen in infrared spectra alone; and 3A1u + 7A2g + 5B1u + 3B2u, seen in neither.", "Only a few kinds of bond are examined in naming a mode's motion, so it may also stretch others.", "The lines are at their harmonic, transverse frequencies. Stability away from Γ wasn't calculated. Intensities are areas, averaged over directions and for a mole of the formula as it's written. A relative one has the largest as 100, and is null where symmetry forbids the line. Brackets give the direction of the field that is absorbed. Only the main shares of the kinetic energy are given.", "The values leave out spin–orbit coupling.", "The remaining notes are on the crystal's structure and ground state.", "With spin–orbit coupling a gap in r²SCAN is usually too narrow, so it needn't be nearer the real one than the gap without."], "caution": "Some of these results are doubtful; see the notes after them.", "structure": {"cell": {"a": 8.553, "c": 6.183}, "sites": [["Bi", "8h", 0.1612, 0.1697, 0], ["Mg", "4d", 0, 0.5, 0.25], ["O", "8g", 0.173, 0.673, 0.25], ["O", "8h", 0.1392, 0.4085, 0]], "relaxed_in": "r²SCAN", "starting_structure": "a guess, made by putting other elements into another crystal's structure, and relaxing or resizing it with learned potentials"}, "values": {"infrared_active_lines": 16, "strongest_line_cm-1": 484, "its_intensity_km_per_mol": 1491, "total_intensity_km_per_mol": 5090, "highest_polar_longitudinal_frequency_cm-1": 686, "lines": [{"frequency_cm-1": 29, "symmetry": "Eg", "relative_intensity": null, "raman_active": true, "kinetic_energy": "Bi 75%, O 24%"}, {"frequency_cm-1": 41, "symmetry": "B1u", "relative_intensity": null, "raman_active": false, "kinetic_energy": "Bi 73%, O 25%"}, {"frequency_cm-1": 46, "symmetry": "B1g", "relative_intensity": null, "raman_active": true, "kinetic_energy": "Bi 85%, O 15%"}, {"frequency_cm-1": 53, "symmetry": "A2g", "relative_intensity": null, "raman_active": false, "kinetic_energy": "Bi 87%"}, {"frequency_cm-1": 69, "symmetry": "Eu (⊥ c)", "relative_intensity": 3, "raman_active": false, "kinetic_energy": "Bi 87%"}, {"frequency_cm-1": 79, "symmetry": "Eu (⊥ c)", "relative_intensity": 0, "raman_active": false, "kinetic_energy": "Bi 91%"}, {"frequency_cm-1": 80, "symmetry": "A2u (∥ c)", "relative_intensity": 8, "raman_active": false, "kinetic_energy": "O 79%"}, {"frequency_cm-1": 85, "symmetry": "A1g", "relative_intensity": null, "raman_active": true, "kinetic_energy": "Bi 95%"}, {"frequency_cm-1": 87, "symmetry": "A2g", "relative_intensity": null, "raman_active": false, "kinetic_energy": "Bi 89%"}, {"frequency_cm-1": 87, "symmetry": "Eg", "relative_intensity": null, "raman_active": true, "kinetic_energy": "O 73%, Bi 26%"}, {"frequency_cm-1": 92, "symmetry": "B1g", "relative_intensity": null, "raman_active": true, "kinetic_energy": "Bi 98%"}, {"frequency_cm-1": 93, "symmetry": "B1u", "relative_intensity": null, "raman_active": false, "kinetic_energy": "O 77%, Bi 21%"}, {"frequency_cm-1": 104, "symmetry": "B2g", "relative_intensity": null, "raman_active": true, "kinetic_energy": "Bi 94%"}, {"frequency_cm-1": 119, "symmetry": "Eu (⊥ c)", "relative_intensity": 0, "raman_active": false, "kinetic_energy": "Bi 90%"}, {"frequency_cm-1": 122, "symmetry": "Eg", "relative_intensity": null, "raman_active": true, "kinetic_energy": "Bi 83%"}, {"frequency_cm-1": 131, "symmetry": "A1u", "relative_intensity": null, "raman_active": false, "kinetic_energy": "Bi 93%"}, {"frequency_cm-1": 137, "symmetry": "A1g", "relative_intensity": null, "raman_active": true, "kinetic_energy": "Bi 91%"}, {"frequency_cm-1": 137, "symmetry": "B2g", "relative_intensity": null, "raman_active": true, "kinetic_energy": "Bi 92%"}, {"frequency_cm-1": 143, "symmetry": "B2u", "relative_intensity": null, "raman_active": false, "kinetic_energy": "Bi 96%"}, {"frequency_cm-1": 167, "symmetry": "Eu (⊥ c)", "relative_intensity": 0, "raman_active": false, "kinetic_energy": "O 81%"}, {"frequency_cm-1": 168, "symmetry": "B1u", "relative_intensity": null, "raman_active": false, "kinetic_energy": "O 49%, Mg 49%"}, {"frequency_cm-1": 182, "symmetry": "A2g", "relative_intensity": null, "raman_active": false, "kinetic_energy": "O 87%"}, {"frequency_cm-1": 184, "symmetry": "A2u (∥ c)", "relative_intensity": 0, "raman_active": false, "kinetic_energy": "O 61%, Mg 36%"}, {"frequency_cm-1": 225, "symmetry": "B1g", "relative_intensity": null, "raman_active": true, "kinetic_energy": "O 88%"}, {"frequency_cm-1": 254, "symmetry": "Eu (⊥ c)", "relative_intensity": 13, "raman_active": false, "kinetic_energy": "O 66%, Mg 18%, Bi 16%"}, {"frequency_cm-1": 275, "symmetry": "Eu (⊥ c)", "relative_intensity": 4, "raman_active": false, "kinetic_energy": "O 86%"}, {"frequency_cm-1": 278, "symmetry": "Eg", "relative_intensity": null, "raman_active": true, "kinetic_energy": "O 91%", "motion": "stretches Mg–O"}, {"frequency_cm-1": 279, "symmetry": "A1g", "relative_intensity": null, "raman_active": true, "kinetic_energy": "O 93%"}, {"frequency_cm-1": 286, "symmetry": "B1g", "relative_intensity": null, "raman_active": true, "kinetic_energy": "O 95%"}, {"frequency_cm-1": 290, "symmetry": "Eg", "relative_intensity": null, "raman_active": true, "kinetic_energy": "Mg 89%"}, {"frequency_cm-1": 313, "symmetry": "Eg", "relative_intensity": null, "raman_active": true, "kinetic_energy": "Mg 81%"}, {"frequency_cm-1": 345, "symmetry": "B2g", "relative_intensity": null, "raman_active": true, "kinetic_energy": "O 94%"}, {"frequency_cm-1": 349, "symmetry": "A1u", "relative_intensity": null, "raman_active": false, "kinetic_energy": "O 94%", "motion": "stretches Mg–O"}, {"frequency_cm-1": 362, "symmetry": "A2g", "relative_intensity": null, "raman_active": false, "kinetic_energy": "O 88%"}, {"frequency_cm-1": 362, "symmetry": "A2u (∥ c)", "relative_intensity": 38, "raman_active": false, "kinetic_energy": "O 52%, Mg 48%", "motion": "stretches Mg–O"}, {"frequency_cm-1": 362, "symmetry": "Eu (⊥ c)", "relative_intensity": 35, "raman_active": false, "kinetic_energy": "Mg 71%, O 26%", "motion": "stretches Mg–O"}, {"frequency_cm-1": 364, "symmetry": "B1u", "relative_intensity": null, "raman_active": false, "kinetic_energy": "O 53%, Mg 47%", "motion": "stretches Mg–O"}, {"frequency_cm-1": 376, "symmetry": "Eu (⊥ c)", "relative_intensity": 0, "raman_active": false, "kinetic_energy": "Mg 61%, O 31%", "motion": "stretches Mg–O"}, {"frequency_cm-1": 389, "symmetry": "B1g", "relative_intensity": null, "raman_active": true, "kinetic_energy": "Mg 91%", "motion": "stretches Mg–O"}, {"frequency_cm-1": 390, "symmetry": "Eg", "relative_intensity": null, "raman_active": true, "kinetic_energy": "O 90%", "motion": "stretches Mg–O"}, {"frequency_cm-1": 393, "symmetry": "A2g", "relative_intensity": null, "raman_active": false, "kinetic_energy": "Mg 88%", "motion": "stretches Mg–O"}, {"frequency_cm-1": 404, "symmetry": "B2u", "relative_intensity": null, "raman_active": false, "kinetic_energy": "O 100%", "motion": "stretches Mg–O"}, {"frequency_cm-1": 456, "symmetry": "A1g", "relative_intensity": null, "raman_active": true, "kinetic_energy": "O 95%", "motion": "stretches Bi–O and Mg–O"}, {"frequency_cm-1": 484, "symmetry": "Eu (⊥ c)", "relative_intensity": 100, "raman_active": false, "kinetic_energy": "O 87%", "motion": "stretches Mg–O and Bi–O"}, {"frequency_cm-1": 485, "symmetry": "B2u", "relative_intensity": null, "raman_active": false, "kinetic_energy": "O 96%", "motion": "stretches Mg–O and Bi–O"}, {"frequency_cm-1": 487, "symmetry": "Eg", "relative_intensity": null, "raman_active": true, "kinetic_energy": "O 91%", "motion": "stretches Mg–O"}, {"frequency_cm-1": 510, "symmetry": "A1u", "relative_intensity": null, "raman_active": false, "kinetic_energy": "O 99%", "motion": "stretches Mg–O"}, {"frequency_cm-1": 522, "symmetry": "B2g", "relative_intensity": null, "raman_active": true, "kinetic_energy": "O 96%", "motion": "stretches Mg–O and Bi–O"}, {"frequency_cm-1": 556, "symmetry": "B1u", "relative_intensity": null, "raman_active": false, "kinetic_energy": "O 96%", "motion": "stretches Bi–O"}, {"frequency_cm-1": 558, "symmetry": "Eg", "relative_intensity": null, "raman_active": true, "kinetic_energy": "O 96%", "motion": "stretches Bi–O"}, {"frequency_cm-1": 559, "symmetry": "A2g", "relative_intensity": null, "raman_active": false, "kinetic_energy": "O 95%", "motion": "stretches Bi–O"}, {"frequency_cm-1": 561, "symmetry": "A2u (∥ c)", "relative_intensity": 83, "raman_active": false, "kinetic_energy": "O 96%", "motion": "stretches Bi–O"}, {"frequency_cm-1": 572, "symmetry": "Eu (⊥ c)", "relative_intensity": 1, "raman_active": false, "kinetic_energy": "O 97%", "motion": "stretches Bi–O"}, {"frequency_cm-1": 580, "symmetry": "Eu (⊥ c)", "relative_intensity": 44, "raman_active": false, "kinetic_energy": "O 91%", "motion": "stretches Bi–O and Mg–O"}, {"frequency_cm-1": 590, "symmetry": "B1g", "relative_intensity": null, "raman_active": true, "kinetic_energy": "O 97%", "motion": "stretches Bi–O"}, {"frequency_cm-1": 622, "symmetry": "A1g", "relative_intensity": null, "raman_active": true, "kinetic_energy": "O 97%", "motion": "stretches Bi–O"}, {"frequency_cm-1": 662, "symmetry": "B2g", "relative_intensity": null, "raman_active": true, "kinetic_energy": "O 95%", "motion": "stretches Bi–O"}, {"frequency_cm-1": 664, "symmetry": "B1g", "relative_intensity": null, "raman_active": true, "kinetic_energy": "O 95%", "motion": "stretches Bi–O"}, {"frequency_cm-1": 670, "symmetry": "Eu (⊥ c)", "relative_intensity": 10, "raman_active": false, "kinetic_energy": "O 96%", "motion": "stretches Bi–O"}, {"frequency_cm-1": 703, "symmetry": "A2g", "relative_intensity": null, "raman_active": false, "kinetic_energy": "O 96%", "motion": "stretches Bi–O"}]}, "ground_state": {"method": "r²SCAN", "program": "dft", "energy_above_hull_meV_per_atom": 10, "magnetic_order": "none"}, "notes_on_the_results": {"notes": ["The second strongest line, at 561 cm⁻¹, is 83% as strong as the strongest, so a small error could make them change places.", "The Born charges, as means over directions and each element's atoms, are 3.27 for Bi, 2.18 for Mg and −2.18 for O. A line's dipole needn't follow from the mean Born charges, since their principal values run from 2.26 to 3.95 for Bi and from −3.62 to −1.13 for O.", "The remaining notes are on the crystal's structure and ground state.", "Learned potentials relaxed some other structures of this formula and put them higher, and DFT didn't calculate them, so one may still be lower.", "Without spin–orbit coupling, a wide gap in r²SCAN of an oxide of Bi is typically within about 10% of the measured edge of absorption."]}, "run_times": {"this_property": ["r²SCAN DFPT Γ-point phonons, permittivity and Born charges with their ground state (28 atoms, 54 k-points, further k-points of its own for the field's response): 85 s on 16 vCPUs (AMD EPYC)."]}}